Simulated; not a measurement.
{"material": "amorphous Ge₂₃S₆₇.₈Te₉.₂", "family": "chalcogenide glasses", "design": {"Ge": 23, "As": 0, "Sb": 0, "Si": 0, "Ga": 0, "chalcogens": {"S": 88, "Te": 12}}, "nominal_atomic_percent": {"Ge": 23, "S": 67.76, "Te": 9.24}, "method": "One small cell of this glass, which a learned potential quenched from the melt. r²SCAN-D3 in the DFT code relaxed the atoms without spin, in a cell whose volume the potential had set, and HSE06 was run on the result. A gap lies between a cell's highest filled and lowest empty levels at Γ. The gap without tail states leaves about four orbitals per hundred atoms out of each band. The formation energy is from the elements' crystals, with no correction. The quench is many orders of magnitude faster than any real melt's, and the glass has no hydrogen or pores, so a deposited film may be denser or lighter. This composition may crystallise or unmix when it is really melted. In tests r²SCAN-D3 lowered the potential's resting cells by 20 to 75 meV/atom, so the potential's structures are approximate.", "check_against_measurements": "None of these values has been checked against measurements.", "atoms_in_the_cell": {"Ge": 18, "S": 53, "Te": 7}, "shows_crystalline_order": false, "formation_energy_ev_per_atom": -0.167, "r2scan_gap_ev": 0.084, "r2scan_gap_without_tail_states_ev": 1.854, "hse06_gap_ev": 0.134, "hse06_gap_without_tail_states_ev": 2.348, "relaxation": {"converged": true, "steps": 18, "energy_change_ev": -1.296, "largest_force_left_ev_per_angstrom": 0.051}, "structure_from_the_learned_potential": {"cubic_cell_side_angstrom": 13.367, "positions_angstrom": {"Ge": [[7.128, 11.538, 10.11], [11.466, 2.371, 13.276], [0.114, 3.27, 2.357], [5.028, 10.953, 1.616], [5.225, 7.623, 0.188], [5.297, 11.764, 5.04], [4.758, 0.212, 8.015], [13.351, 10.36, 7.337], [7.481, 1.49, 9.464], [0.085, 4.616, 4.949], [4.345, 2.726, 10.431], [12.297, 9.71, 1.14], [1.599, 7.969, 0.024], [1.297, 1.461, 12.98], [1.828, 11.381, 0.27], [6.714, 4.567, 1.704], [8.899, 2.763, 1.098], [13.023, 6.98, 7.35]], "S": [[8.725, 13.02, 9.63], [12.733, 1.28, 11.833], [0.424, 0.178, 7.101], [1.001, 1.294, 1.856], [6.579, 5.841, 13.226], [5.262, 11.796, 12.901], [6.099, 8.982, 1.756], [3.206, 1.583, 8.895], [6.705, 7.815, 5.14], [6.722, 2.363, 1.183], [12.301, 6.495, 5.306], [5.213, 8.666, 6.248], [1.869, 7.231, 7.122], [7.616, 5.581, 7.64], [8.876, 4.609, 2.349], [2.214, 9.732, 12.183], [9.584, 3.158, 12.382], [8.741, 3.914, 7.502], [0.374, 6.803, 11.891], [13.034, 11.763, 0.618], [7.187, 11.642, 6.281], [8.913, 3.234, 9.428], [12.285, 12.291, 7.769], [3.814, 13.091, 6.047], [7.871, 9.635, 9.209], [7.207, 11.395, 12.388], [5.06, 4.76, 9.886], [12.319, 5.513, 8.883], [8.451, 8.663, 5.762], [5.046, 11.768, 9.29], [5.177, 8.428, 11.451], [6.102, 1.567, 11.221], [2.861, 10.876, 2.188], [10.467, 1.245, 1.583], [6.531, 1.432, 7.457], [5.922, 12.479, 3.001], [12.029, 3.151, 4.049], [1.511, 4.766, 3.233], [8.399, 10.571, 5.008], [0.398, 10.004, 5.155], [0.366, 0.29, 5.126], [5.123, 5.056, 3.17], [11.817, 7.003, 12.581], [12.574, 4.189, 0.562], [3.279, 6.759, 0.874], [4.151, 9.812, 4.927], [1.927, 10.582, 8.417], [11.346, 8.987, 12.586], [10.856, 9.887, 2.81], [1.265, 3.821, 6.664], [0.491, 8.329, 1.911], [11.992, 8.79, 8.123], [2.607, 13.109, 12.467]], "Te": [[12.774, 3.311, 8.076], [12.173, 11.516, 4.206], [7.45, 7.929, 10.847], [5.735, 3.404, 4.797], [2.331, 8.343, 9.195], [5.291, 4.901, 7.42], [2.736, 3.517, 12.339]]}}, "structure_relaxed_by_dft": {"cubic_cell_side_angstrom": 13.367, "positions_angstrom": {"Ge": [[7.218, 11.497, 10.393], [11.458, 2.836, 13.218], [0.241, 3.461, 2.352], [4.815, 11.12, 1.545], [4.845, 7.647, 0.12], [5.334, 11.365, 5.14], [4.944, 0.053, 8.057], [13.271, 10.113, 7.439], [7.715, 1.441, 9.424], [0.098, 4.32, 5.139], [4.399, 2.737, 10.148], [11.963, 10.078, 1.128], [1.294, 8.231, 13.31], [1.351, 1.755, 12.749], [1.628, 11.654, 0.109], [6.545, 4.631, 1.931], [8.877, 3.128, 1.133], [13.067, 6.665, 7.599]], "S": [[8.808, 12.913, 9.746], [12.657, 1.678, 11.783], [0.446, 13.247, 7.447], [1.334, 1.657, 1.621], [6.124, 5.786, 0.053], [5.331, 12.339, 13.093], [5.743, 9.073, 1.57], [3.292, 1.335, 8.842], [6.759, 7.415, 4.618], [6.747, 2.512, 1.2], [11.997, 5.84, 5.835], [5.126, 8.016, 5.769], [1.747, 7.152, 6.824], [8.364, 5.314, 7.395], [8.68, 4.858, 2.566], [2.276, 9.924, 12.235], [9.583, 3.756, 12.449], [9.226, 3.501, 7.257], [13.324, 7.319, 11.749], [12.853, 12.033, 0.426], [7.162, 11.114, 6.417], [9.461, 2.853, 9.184], [12.196, 12.031, 7.893], [4.022, 12.92, 6.107], [7.97, 9.52, 9.64], [7.233, 11.702, 12.646], [4.608, 4.786, 9.198], [13.154, 5.281, 9.352], [8.396, 8.209, 5.605], [5.177, 11.708, 9.479], [5.12, 8.091, 11.322], [6.274, 1.904, 11.067], [2.688, 11.536, 2.082], [10.472, 1.616, 1.472], [6.687, 1.326, 7.459], [5.995, 12.156, 3.158], [12.216, 2.875, 3.989], [1.431, 4.977, 3.451], [8.469, 10.191, 5.124], [0.223, 9.917, 5.224], [0.641, 0.13, 5.443], [4.825, 4.838, 3.33], [11.492, 7.375, 12.668], [12.685, 4.518, 0.652], [2.863, 6.797, 0.635], [4.096, 9.494, 4.826], [1.929, 10.432, 8.372], [10.898, 9.334, 12.633], [10.66, 10.384, 2.82], [1.468, 3.477, 6.668], [0.187, 8.654, 1.789], [12.017, 8.482, 8.344], [2.36, 13.262, 12.094]], "Te": [[13.203, 3.068, 8.355], [12.371, 11.762, 4.254], [7.565, 7.949, 11.378], [5.346, 3.232, 5.03], [2.635, 8.158, 8.797], [5.865, 5.082, 7.139], [2.879, 3.732, 11.988]]}}, "run_times": ["a learned potential's quench at 0.5 K/ps in LAMMPS, 4 melts to a run, 4 runs (400 atoms): 7,687 to 7,857 s each on 4 vCPUs (AMD EPYC).", "a learned potential's quench of 6 small cells in LAMMPS (78 atoms): 297 s on 4 vCPUs (AMD EPYC).", "r²SCAN-D3 relaxation, 6 runs (78 to 80 atoms): 158 to 289 s each on 16 vCPUs (AMD EPYC, Intel Xeon).", "r²SCAN-D3 single point, 6 runs (78 to 80 atoms): 12 to 16 s each on 16 vCPUs (AMD EPYC).", "HSE06 single point, 6 runs (78 to 80 atoms): 19 to 30 s each on 16 vCPUs (AMD EPYC, Intel Xeon)."]}